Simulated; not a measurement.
{"series": "Ru clusters on bare α-MoO₃(010)", "what_changes": "the number of atoms", "about": "These values are gathered from the members' own records, and the series may have further members that aren't given here. A pair of members is compared in the methods that have both. The methods disagree on it if two put it in opposite orders, each by more than any stated margin, and it's otherwise too close to tell if one is within that margin. Signs are counted likewise. A percentage is null where the mean size is within the margin. Agreement between methods doesn't show that they're right.", "quantities": [{"quantity": "heaped less flat, for the whole cluster (positive if flat is lower), in eV", "methods_and_checks": ["Slab DFT in our DFT code, on the lowest flat and heaped clusters that a search with learned potentials and DFT found. Each semilocal method relaxed those, and any hybrid's or VASP's values are single points. A positive binding is a gain. One that breaks or much stretches a bond of the slab counts as reacted, and is used only where no other was found, or where most clusters react. A cluster is heaped if an atom sits on top of others, or stands over 1.2 Å above one and clearly further from the slab, so an upright one counts. Any other is called flat, and can be tilted, puckered or even three-dimensional. Either may be a saddle. This method missed our own marks against measurements. In r²SCAN+rVV10, dimers' binding on metals had a median error of 47% (0.09 eV; always guessing the measured median gives 34%), too strong in 6 of 14, with the right sign in 10 of 11 changes over 0.1 eV. Lone atoms' binding, nearly all on metals, had a median error of 26% (0.53 eV; always guessing the measured median gives 15%), too strong in 21 of 26, with the right sign in 48 of 62 changes over 0.1 eV. Whether the flat cluster of six is the lower gave the observed wetting in 50 of 59 pairs, and wrongly said 'wets' in 9 and 'does not wet' in 0, while guessing that metals alone are wetted gets 50. No nitride, silica or passivated face was among these. The search can miss a form's lowest cluster, and the slab, its mesh or a sheet's cell can be too small. A search of twice the effort from another seed, on 25 random pairs whose surface mostly stays intact, ended over 0.1 eV lower for 8 of 129 structures and as much higher for 1 (by at most 1.2 eV, or 11% of that one's binding against free atoms). It found 6 forms that the first hadn't, and missed 3. With a denser mesh (and a metal one layer thicker) or a wider sheet, the binding per atom of 12 clusters of four against free atoms moved by at most 0.09 eV (2%). Heaped less flat moved by at most 0.11 eV (10% of its mean size), but for one case whose new search missed the lowest heap, by 2.0 eV."], "members": [{"member": "2 atoms", "note": "Its heaped form reaches 2.1 Å deeper than the flat one, into the surface or a hollow of it, and so isn't a mound on top. Its own record lists doubts.", "r²SCAN+rVV10": 0.23, "PBEsol": 0.27, "rev-vdW-DF2": 0.49, "HSE06+D3(BJ)": 0.06}, {"member": "3 atoms", "note": "Its heaped form reaches 1.8 Å deeper than the flat one, into the surface or a hollow of it, and so isn't a mound on top. Its own record lists doubts.", "r²SCAN+rVV10": 0.84, "PBEsol": 0.59, "rev-vdW-DF2": 0.65}, {"member": "4 atoms", "note": "Its own record lists doubts.", "r²SCAN+rVV10": 0.94, "PBEsol": 1.34, "rev-vdW-DF2": 1.21, "HSE06+D3(BJ)": 0.92}, {"member": "5 atoms", "note": "Its own record lists doubts.", "r²SCAN+rVV10": 0.13, "PBEsol": 0.86, "rev-vdW-DF2": 0.47}, {"member": "6 atoms", "note": "Its own record lists doubts.", "r²SCAN+rVV10": -0.34, "PBEsol": -0.35, "rev-vdW-DF2": -0.73, "HSE06+D3(BJ)": 0.21}], "agreement": {"margin": 0.05, "all methods": {"on_each_member's_sign": {"agree": 4, "disagree": 1}, "on_each_pair's_order": {"agree": 7, "disagree": 3}}, "PBEsol against r²SCAN+rVV10": {"on_each_member's_sign": {"agree": 5, "disagree": 0}, "on_each_pair's_order": {"agree": 8, "disagree": 2}, "mean_difference": 0.182, "mean_absolute_difference_as_percent_of_the_mean_size": 57.7, "mean_absolute_difference_in_changes_between_members_as_percent_of_their_mean_size": 72.5}, "rev-vdW-DF2 against r²SCAN+rVV10": {"on_each_member's_sign": {"agree": 5, "disagree": 0}, "on_each_pair's_order": {"agree": 9, "disagree": 0, "too_close_to_tell": 1}, "mean_difference": 0.058, "mean_absolute_difference_as_percent_of_the_mean_size": 58.5, "mean_absolute_difference_in_changes_between_members_as_percent_of_their_mean_size": 58.7}, "HSE06+D3(BJ) against r²SCAN+rVV10": {"on_each_member's_sign": {"agree": 2, "disagree": 1}, "on_each_pair's_order": {"agree": 2, "disagree": 1}, "mean_difference": 0.12, "mean_absolute_difference_as_percent_of_the_mean_size": 49.0, "mean_absolute_difference_in_changes_between_members_as_percent_of_their_mean_size": 56.3}}}, {"quantity": "binding of the last atom, against a lone adatom, in eV", "methods_and_checks": ["Slab DFT in our DFT code, on the lowest flat and heaped clusters that a search with learned potentials and DFT found. Each semilocal method relaxed those, and any hybrid's or VASP's values are single points. A positive binding is a gain. One that breaks or much stretches a bond of the slab counts as reacted, and is used only where no other was found, or where most clusters react. A cluster is heaped if an atom sits on top of others, or stands over 1.2 Å above one and clearly further from the slab, so an upright one counts. Any other is called flat, and can be tilted, puckered or even three-dimensional. Either may be a saddle. This method missed our own marks against measurements. In r²SCAN+rVV10, dimers' binding on metals had a median error of 47% (0.09 eV; always guessing the measured median gives 34%), too strong in 6 of 14, with the right sign in 10 of 11 changes over 0.1 eV. Lone atoms' binding, nearly all on metals, had a median error of 26% (0.53 eV; always guessing the measured median gives 15%), too strong in 21 of 26, with the right sign in 48 of 62 changes over 0.1 eV. Whether the flat cluster of six is the lower gave the observed wetting in 50 of 59 pairs, and wrongly said 'wets' in 9 and 'does not wet' in 0, while guessing that metals alone are wetted gets 50. No nitride, silica or passivated face was among these. The search can miss a form's lowest cluster, and the slab, its mesh or a sheet's cell can be too small. A search of twice the effort from another seed, on 25 random pairs whose surface mostly stays intact, ended over 0.1 eV lower for 8 of 129 structures and as much higher for 1 (by at most 1.2 eV, or 11% of that one's binding against free atoms). It found 6 forms that the first hadn't, and missed 3. With a denser mesh (and a metal one layer thicker) or a wider sheet, the binding per atom of 12 clusters of four against free atoms moved by at most 0.09 eV (2%). Heaped less flat moved by at most 0.11 eV (10% of its mean size), but for one case whose new search missed the lowest heap, by 2.0 eV."], "members": [{"member": "2 atoms", "note": "Its heaped form reaches 2.1 Å deeper than the flat one, into the surface or a hollow of it, and so isn't a mound on top. Its own record lists doubts.", "r²SCAN+rVV10": 1.12, "PBEsol": 1.5, "rev-vdW-DF2": 1.51, "HSE06+D3(BJ)": 0.75}, {"member": "3 atoms", "note": "Its heaped form reaches 1.8 Å deeper than the flat one, into the surface or a hollow of it, and so isn't a mound on top. Its own record lists doubts.", "r²SCAN+rVV10": 0.9, "PBEsol": 0.93, "rev-vdW-DF2": 0.8}, {"member": "4 atoms", "note": "Its own record lists doubts.", "r²SCAN+rVV10": 0.98, "PBEsol": 1.35, "rev-vdW-DF2": 1.33}, {"member": "5 atoms", "note": "Its own record lists doubts.", "r²SCAN+rVV10": 0.36, "PBEsol": 0.68, "rev-vdW-DF2": 0.67}, {"member": "6 atoms", "note": "Its own record lists doubts.", "r²SCAN+rVV10": 1.18, "PBEsol": 0.9, "rev-vdW-DF2": 1.36}], "agreement": {"margin": 0.05, "all methods": {"on_each_member's_sign": {"agree": 5, "disagree": 0}, "on_each_pair's_order": {"agree": 7, "disagree": 2, "too_close_to_tell": 1}}, "PBEsol against r²SCAN+rVV10": {"on_each_member's_sign": {"agree": 5, "disagree": 0}, "on_each_pair's_order": {"agree": 7, "disagree": 2, "too_close_to_tell": 1}, "mean_difference": 0.164, "mean_absolute_difference_as_percent_of_the_mean_size": 30.4, "mean_absolute_difference_in_changes_between_members_as_percent_of_their_mean_size": 89.2}, "rev-vdW-DF2 against r²SCAN+rVV10": {"on_each_member's_sign": {"agree": 5, "disagree": 0}, "on_each_pair's_order": {"agree": 8, "disagree": 1, "too_close_to_tell": 1}, "mean_difference": 0.226, "mean_absolute_difference_as_percent_of_the_mean_size": 29.3, "mean_absolute_difference_in_changes_between_members_as_percent_of_their_mean_size": 61.8}}}, {"quantity": "energy per atom over the bulk metal, in eV", "methods_and_checks": ["Slab DFT in our DFT code, on the lowest flat and heaped clusters that a search with learned potentials and DFT found. Each semilocal method relaxed those, and any hybrid's or VASP's values are single points. A positive binding is a gain. One that breaks or much stretches a bond of the slab counts as reacted, and is used only where no other was found, or where most clusters react. A cluster is heaped if an atom sits on top of others, or stands over 1.2 Å above one and clearly further from the slab, so an upright one counts. Any other is called flat, and can be tilted, puckered or even three-dimensional. Either may be a saddle. This method missed our own marks against measurements. In r²SCAN+rVV10, dimers' binding on metals had a median error of 47% (0.09 eV; always guessing the measured median gives 34%), too strong in 6 of 14, with the right sign in 10 of 11 changes over 0.1 eV. Lone atoms' binding, nearly all on metals, had a median error of 26% (0.53 eV; always guessing the measured median gives 15%), too strong in 21 of 26, with the right sign in 48 of 62 changes over 0.1 eV. Whether the flat cluster of six is the lower gave the observed wetting in 50 of 59 pairs, and wrongly said 'wets' in 9 and 'does not wet' in 0, while guessing that metals alone are wetted gets 50. No nitride, silica or passivated face was among these. The search can miss a form's lowest cluster, and the slab, its mesh or a sheet's cell can be too small. A search of twice the effort from another seed, on 25 random pairs whose surface mostly stays intact, ended over 0.1 eV lower for 8 of 129 structures and as much higher for 1 (by at most 1.2 eV, or 11% of that one's binding against free atoms). It found 6 forms that the first hadn't, and missed 3. With a denser mesh (and a metal one layer thicker) or a wider sheet, the binding per atom of 12 clusters of four against free atoms moved by at most 0.09 eV (2%). Heaped less flat moved by at most 0.11 eV (10% of its mean size), but for one case whose new search missed the lowest heap, by 2.0 eV."], "members": [{"member": "2 atoms", "note": "Its heaped form reaches 2.1 Å deeper than the flat one, into the surface or a hollow of it, and so isn't a mound on top. Its own record lists doubts.", "r²SCAN+rVV10": 2.32, "PBEsol": 2.25, "rev-vdW-DF2": 2.21}, {"member": "3 atoms", "note": "Its heaped form reaches 1.8 Å deeper than the flat one, into the surface or a hollow of it, and so isn't a mound on top. Its own record lists doubts.", "r²SCAN+rVV10": 2.21, "PBEsol": 2.19, "rev-vdW-DF2": 2.19}, {"member": "4 atoms", "note": "Its own record lists doubts.", "r²SCAN+rVV10": 2.13, "PBEsol": 2.05, "rev-vdW-DF2": 2.05}, {"member": "5 atoms", "note": "Its own record lists doubts.", "r²SCAN+rVV10": 2.21, "PBEsol": 2.11, "rev-vdW-DF2": 2.1}, {"member": "6 atoms", "note": "Its own record lists doubts.", "r²SCAN+rVV10": 2.12, "PBEsol": 2.1, "rev-vdW-DF2": 2.02}], "agreement": {"margin": 0.04, "all methods": {"on_each_member's_sign": {"agree": 5, "disagree": 0}, "on_each_pair's_order": {"agree": 6, "disagree": 0, "too_close_to_tell": 4}}, "PBEsol against r²SCAN+rVV10": {"on_each_member's_sign": {"agree": 5, "disagree": 0}, "on_each_pair's_order": {"agree": 7, "disagree": 0, "too_close_to_tell": 3}, "mean_difference": -0.058, "mean_absolute_difference_as_percent_of_the_mean_size": 2.6, "mean_absolute_difference_in_changes_between_members_as_percent_of_their_mean_size": 45.8}, "rev-vdW-DF2 against r²SCAN+rVV10": {"on_each_member's_sign": {"agree": 5, "disagree": 0}, "on_each_pair's_order": {"agree": 7, "disagree": 0, "too_close_to_tell": 3}, "mean_difference": -0.084, "mean_absolute_difference_as_percent_of_the_mean_size": 3.8, "mean_absolute_difference_in_changes_between_members_as_percent_of_their_mean_size": 43.7}}}]}